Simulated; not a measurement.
{"film": "amorphous In–Ga–Zn oxide (In:Ga:Zn = 4:1:1)", "defect": "an oxygen vacancy", "series": "Oxygen vacancies in amorphous In–Ga–Zn oxide (In:Ga:Zn = 4:1:1), from site to site", "method": "Plane-wave PAW DFT in our DFT code, at the one k-point (¼, ¼, ¼) and at the film's own fixed lattice. r²SCAN found the structures, with the middle of a smooth cutoff at 330 eV in the searches and then at 540 eV. HSE06, DD-PBE0 and HISS are single points at those structures, at 510 eV. DD-PBE0 has 1/ε∞ = 0.257 of exact exchange, by the film's calculated ε∞, and HISS is a double range-separated hybrid. An even number of electrons was relaxed without spin, and then tested for a lower magnetic state in r²SCAN, but in the hybrids only at saddles with a narrow gap. \"HSE06, relaxed\" is no single point, but has each structure converged again in HSE06. At each charge DFT relaxed starting structures about the site, and for a full shell that stayed there a learned potential proposed more. The lowest form at the site was taken, which needn't be the lowest in the cell. Where hops were searched, it then settled, step by step, into any lower minimum that it reaches with its electrons kept, either over less than 0.2 eV or, if that minimum is no hop away, by a way no higher than its lowest hop. Values are for the settled form unless they say otherwise. A vacancy lies at that O site of the perfect film which is left over when all O are matched to those by the least movement, so it can move while trapped electrons stay on some of the same metals. An ionised one often settles at another site, and its main level then includes that move. Annealing, which wasn't done, would let an ionised one find lower sites and the glass close up further about it, and so raise its levels. A hop moves an O or H by over 1.5 Å to another site, or changes what an H is bonded to. It keeps any trapped electrons at every minimum and saddle on its way, and in r²SCAN has a barrier back of at least 0.15 eV. Its barrier is r²SCAN's highest saddle over the start, with no zero-point energy or correction for images. Where it has several, those within 0.1 eV of that one were tested too, and some lower ones, as where its prefactor is large. Its rate adds the waiting time over any of them that lengthens the wait by a quarter or more in some method. An untested one may still be the slowest. A rate is along that one way, and counts no time in any minimum but the start. A hop's end may fall further. A single hop may be undone, so these aren't the activation energies of diffusion. Climbing-image nudged elastic bands (NEBs) ran towards the likeliest neighbouring minima. A saddle was sought at each hump, and any that converged was relaxed down both sides, until saddles, or NEBs with no hump, joined the two ends, or a few rounds had run. The lowest hops found are given, with each sort of end in turn. Rates are from harmonic transition-state theory with quantum modes and no thermal expansion, times Skodje and Truhlar's tunnelling factor for a parabolic barrier. A prefactor is one saddle's rate divided by exp(−barrier/kT), so it includes the zero-point energy, which the barrier leaves out. Every method's rate has r²SCAN's prefactor, in which any other mode within 15 cm⁻¹ of zero counts as 15. The modes are the whole cell's, at the lower cutoff. Structures and charges are r²SCAN's. In, Ga and Zn count as bonded to O within 2.65, 2.35 and 2.5 Å, and to H within 2.45, 2.2 and 2.25. A bond to O is broken or made if it passes that by 0.15 Å on both sides. Coordinates are in Å from the O, the vacant site, the H or the middle of two H.", "film's_making": "The film is modelled by 7 cubic, periodic and stoichiometric cells of 174 atoms, with no surface and no hydrogen of their own. A learned potential cooled each from a melt, at 10 K/ps from 1,900 to 700 K, at no pressure. 1 more of this film's cells was dropped for beginning to crystallise. r²SCAN relaxed the cells to zero pressure, though a cube keeps a shear stress of about 1 GPa, and aged them: it put a vacancy (neutral, and +2) or a proton at each O, or a hydride beside each metal atom, relaxed, undid that and relaxed again, and kept any form that was over 0.04 eV lower with no O–O or metal–metal bond. A wider search can still find lower ones. A sputtered or ALD film isn't made so, and its structure may differ.", "known_errors": "At 34 sites r²SCAN's search was repeated with twice the effort and another seed. Of their 50 lowest barriers, 37 stayed within 0.05 eV. The rest moved by a median of 24%, and three several-fold, mostly as the defect began in another form. At the full cutoff and with opposite finite differences, 12 hops' r²SCAN prefactors moved by 0.08 of a decade (root mean square; 20%), but the harmonic approximation itself wasn't tested. Converged again in cells eight times as large, in r²SCAN at the lower cutoff, 61 barriers moved by 0.10 eV (root mean square; 12% of their mean), and most where the defect rearranges the film widely. Nine more had saddles whose filled level lay over r²SCAN's conduction edge or within 0.3 eV of it, and at least four of those ionised. Even with their electrons kept at the defect, the nine fell by 25% on average (17% in HSE06 at those structures), and two by over 75%. At the same structures, 31 r²SCAN barriers differed in VASP by 0.05 eV (root mean square; 6%). Against the RPA at the same structures, 36 barriers of defects with H were on average 12% lower in r²SCAN, and 7 to 8% in HSE06 and DD-PBE0, while HISS's scattered by 12%. For 24 of bare vacancies, the root mean square difference was 5% in HSE06 and DD-PBE0, 10% in r²SCAN and 14% in HISS. ", "lab_check": "We found no measured barrier or rate that is known to be this defect's, so these values are unchecked. Models of films' anneals and transistors' drift that were built on like calculations have missed their tests against measurements.", "cell": {"atoms": "In48 Ga12 Zn12 O102", "side_Å": 13.17, "film's_density_g/cm³": 6.37}, "site": "cell 6, site 86 (In3Zn), an O that was chosen at random, apart from its cell's others", "charges": [{"charge": "+2", "start": {"vacant_O_site_in_the_perfect_film,_which_isn't_the_chosen_one": {"its_metals_(and_how_many_O_each_has)": "Ga at 1.96 Å (5 O), In at 2.09 Å (7 O), In at 2.11 Å (6 O)", "Bader_charge_e": -1.3, "electron's_potential_energy_over_the_mean_at_O_eV": 0.53}}, "search": "26 relaxations at neighbouring places, 88 NEBs and 95 saddles", "hops": [{"hop": "the vacancy moves", "saddles_on_the_way": 3, "at_the_highest": "a rearrangement on the way", "film's_change": {"furthest_move": "O by 1.81 Å", "move_over_0.5_Å": "5 O, 4 In and 1 Zn", "bonds_broken": "7 In–O and 1 Zn–O", "bonds_made": "6 In–O and 2 Zn–O"}, "saddle": {"its_unstable_mode_moves_most": "O", "moving_O's_metals": "In at 2.00 Å (5 O), In at 2.06 Å (6 O)", "atoms_within_3.5_Å_of_the_moving_O_xyz": "O 0.00 0.00 0.00; In 1.68 -0.77 0.76; In -0.92 0.79 -1.67; In 1.12 2.41 0.40; O -2.79 0.56 -0.53; O -0.09 2.68 -1.20; O 0.82 -0.75 2.73; O 2.50 1.09 1.49; In -2.88 -0.79 1.08; In -0.93 -2.72 -1.36; O -1.47 -1.07 -2.63; O 3.07 -0.37 -0.95; O 0.74 0.59 -3.18; O 0.09 2.59 2.17; O 0.93 -2.38 -2.37", "imaginary_wavenumber_cm⁻¹": 143}, "end": {"metals_about_the_emptied_site": "In4"}, "end_over_the_start_eV": {"r²SCAN": -0.34, "HSE06": -0.24, "DD-PBE0": -0.24, "HISS": -0.14, "HSE06, relaxed": -0.24}, "barrier_eV": {"r²SCAN": 0.35, "HSE06": 0.4, "DD-PBE0": 0.4, "HISS": 0.46, "HSE06, relaxed": 0.4}, "barrier's_range_across_methods": {"eV": 0.11, "percent_of_their_mean": 28}, "zero-point_change_eV": -0.03, "other_saddles_that_slow_it": [{"over_r²SCAN's_highest_eV": {"r²SCAN": -0.03, "HSE06": 0.06, "DD-PBE0": 0.06, "HISS": 0.16}, "imaginary_wavenumber_cm⁻¹": 67, "zero-point_change_eV": -0.06, "prefactor_THz": {"100 °C": 30.0, "250 °C": 24.0, "400 °C": 22.0}}, {"over_r²SCAN's_highest_eV": {"r²SCAN": -0.07, "HSE06": 0.02, "DD-PBE0": 0.02, "HISS": 0.1}, "imaginary_wavenumber_cm⁻¹": 66, "zero-point_change_eV": -0.06, "prefactor_THz": {"100 °C": 46.0, "250 °C": 37.0, "400 °C": 34.0}}], "rates": {"100 °C": {"prefactor_THz": 22.0, "log10_of_the_rate_per_second": {"r²SCAN": 8.5, "HSE06": 7.2, "DD-PBE0": 7.1, "HISS": 5.1, "HSE06, relaxed": 7.2}, "range_in_decades": 3.4}, "250 °C": {"prefactor_THz": 20.0, "log10_of_the_rate_per_second": {"r²SCAN": 9.8, "HSE06": 8.8, "DD-PBE0": 8.7, "HISS": 7.4, "HSE06, relaxed": 8.8}, "range_in_decades": 2.4}, "400 °C": {"prefactor_THz": 20.0, "log10_of_the_rate_per_second": {"r²SCAN": 10.5, "HSE06": 9.7, "DD-PBE0": 9.7, "HISS": 8.6, "HSE06, relaxed": 9.7}, "range_in_decades": 1.8}}, "notes": ["Its rates count the other saddles given too, while the barrier and the prefactor beside them are those of r²SCAN's highest alone. A height over it is from single points at both saddles, as the search left them, with spin tested only at a narrow gap. Relaxed HSE06 takes HSE06's."]}, {"hop": "the vacancy moves", "saddles_on_the_way": 3, "film's_change": {"furthest_move": "O by 2.31 Å", "move_over_0.5_Å": "10 O, 2 Zn and 1 In", "bonds_broken": "8 In–O and 3 Zn–O", "bonds_made": "12 In–O, 1 Ga–O and 3 Zn–O"}, "saddle": {"its_unstable_mode_moves_most": "O", "moving_O's_metals": "Ga at 1.80 Å (4 O), Ga at 1.83 Å (5 O)", "atoms_within_3.5_Å_of_the_moving_O_xyz": "O 0.00 0.00 0.00; Ga 1.26 0.43 -1.21; Ga -1.02 -0.31 1.49; O -2.40 0.88 0.99; O 0.67 -1.58 2.21; O 2.83 0.17 -0.26; In 2.39 -1.34 1.03; O 1.15 -0.75 -2.63; In -0.11 -2.53 -1.83; O 1.42 -2.82 -0.23; O 1.16 2.01 -2.21; O -0.84 0.50 3.18; O -1.96 -1.96 1.88; In 0.69 3.17 1.02", "imaginary_wavenumber_cm⁻¹": 120}, "end": {"metals_about_the_emptied_site": "In2Ga2"}, "end_over_the_start_eV": {"r²SCAN": 0.55, "HSE06": 0.9, "DD-PBE0": 0.92, "HISS": 1.28, "HSE06, relaxed": 0.9}, "barrier_eV": {"r²SCAN": 1.11, "HSE06": 1.45, "DD-PBE0": 1.47, "HISS": 1.82, "HSE06, relaxed": 1.45}, "barrier's_range_across_methods": {"eV": 0.71, "percent_of_their_mean": 49}, "zero-point_change_eV": -0.14, "other_saddles_that_slow_it": [{"over_r²SCAN's_highest_eV": {"r²SCAN": -0.18, "HSE06": -0.23, "DD-PBE0": -0.22, "HISS": -0.23}, "imaginary_wavenumber_cm⁻¹": 114, "zero-point_change_eV": -0.11, "prefactor_THz": {"100 °C": 950.0, "250 °C": 610.0, "400 °C": 500.0}}], "rates": {"100 °C": {"prefactor_THz": 17000.0, "log10_of_the_rate_per_second": {"r²SCAN": 1.2, "HSE06": -3.4, "DD-PBE0": -3.7, "HISS": -8.4, "HSE06, relaxed": -3.3}, "range_in_decades": 9.6}, "250 °C": {"prefactor_THz": 10000.0, "log10_of_the_rate_per_second": {"r²SCAN": 5.2, "HSE06": 2.0, "DD-PBE0": 1.8, "HISS": -1.6, "HSE06, relaxed": 2.0}, "range_in_decades": 6.8}, "400 °C": {"prefactor_THz": 8500.0, "log10_of_the_rate_per_second": {"r²SCAN": 7.4, "HSE06": 4.9, "DD-PBE0": 4.8, "HISS": 2.2, "HSE06, relaxed": 5.0}, "range_in_decades": 5.2}}, "notes": ["Its prefactor is unusually large, as the modes are much softer at the saddle. The harmonic rate may be too high.", "Its rates count the other saddle given too, while the barrier and the prefactor beside them are those of r²SCAN's highest alone. A height over it is from single points at both saddles, as the search left them, with spin tested only at a narrow gap. Relaxed HSE06 takes HSE06's."]}, {"hop": "the vacancy moves", "saddles_on_the_way": 4, "film's_change": {"furthest_move": "O by 1.62 Å", "move_over_0.5_Å": "5 O, 2 In, 1 Ga and 2 Zn", "bonds_broken": "5 In–O, 1 Ga–O and 2 Zn–O", "bonds_made": "6 In–O, 1 Ga–O and 1 Zn–O"}, "saddle": {"its_unstable_mode_moves_most": "O", "moving_O's_metals": "Zn at 1.92 Å (4 O), In at 2.07 Å (5 O)", "atoms_within_3.5_Å_of_the_moving_O_xyz": "O 0.00 0.00 0.00; Zn -0.47 1.21 -1.41; In 1.34 -1.17 1.06; Ga 1.15 1.84 0.98; Zn -1.03 -2.14 -1.04; O 1.28 0.67 2.44; O 2.28 -1.80 -0.72; O 0.37 2.93 -0.53; O -2.33 1.11 -1.83; O 0.92 1.20 -2.80; O 2.79 1.57 0.01; O 0.20 -2.31 2.39; O -2.47 2.14 1.00", "imaginary_wavenumber_cm⁻¹": 238}, "end": {"metals_about_the_emptied_site": "In3Ga"}, "end_over_the_start_eV": {"r²SCAN": 0.43, "HSE06": 0.38, "DD-PBE0": 0.38, "HISS": 0.32, "HSE06, relaxed": 0.37}, "barrier_eV": {"r²SCAN": 1.28, "HSE06": 1.39, "DD-PBE0": 1.4, "HISS": 1.56, "HSE06, relaxed": 1.34}, "barrier's_range_across_methods": {"eV": 0.28, "percent_of_their_mean": 20}, "zero-point_change_eV": -0.06, "rates": {"100 °C": {"prefactor_THz": 140.0, "log10_of_the_rate_per_second": {"r²SCAN": -3.1, "HSE06": -4.6, "DD-PBE0": -4.7, "HISS": -6.9, "HSE06, relaxed": -3.9}, "range_in_decades": 3.8}, "250 °C": {"prefactor_THz": 110.0, "log10_of_the_rate_per_second": {"r²SCAN": 1.8, "HSE06": 0.7, "DD-PBE0": 0.6, "HISS": -1.0, "HSE06, relaxed": 1.2}, "range_in_decades": 2.7}, "400 °C": {"prefactor_THz": 100.0, "log10_of_the_rate_per_second": {"r²SCAN": 4.5, "HSE06": 3.6, "DD-PBE0": 3.6, "HISS": 2.3, "HSE06, relaxed": 4.0}, "range_in_decades": 2.1}}}]}, {"charge": "0", "start": {"vacant_O_site_in_the_perfect_film": {"its_metals_(and_how_many_O_each_has)": "Zn at 2.02 Å (4 O), In at 2.16 Å (5 O), In at 2.16 Å (6 O), In at 2.39 Å (7 O)", "Bader_charge_e": -1.29, "electron's_potential_energy_over_the_mean_at_O_eV": 0.19}, "trapped_electrons": {"of_the_highest_filled_level": "In with 4 O has 18% (and gains 0.64 e), In with 4 O has 15% (and gains 0.45 e)", "closest_of_those_metals": "In–In at 2.87 Å, against 3.18 in the perfect film"}}, "search": "13 relaxations at neighbouring places, 9 NEBs and 10 saddles", "ionising": "It can give electrons to the conduction band. In r²SCAN the lowest such way found has its top 0.33 eV over the start. That is only an upper bound, and has no rate, since the band lies well over its true edge at this k-point. That way is lower than any hop that was found at this charge, so in r²SCAN it would probably ionise first.", "hops": [{"hop": "the vacancy moves", "saddles_on_the_way": 1, "film's_change": {"furthest_move": "O by 3.45 Å", "move_over_0.5_Å": "6 O, 1 Zn and 2 In", "bonds_broken": "6 In–O and 1 Ga–O", "bonds_made": "5 In–O and 1 Zn–O"}, "saddle": {"its_unstable_mode_moves_most": "O", "moving_O's_metals": "Zn at 1.89 Å (3 O), Ga at 1.92 Å (4 O), In at 2.33 Å (6 O)", "atoms_within_3.5_Å_of_the_moving_O_xyz": "O 0.00 0.00 0.00; Zn 1.12 -1.51 -0.11; Ga -1.53 -0.76 0.87; In 0.79 2.05 -0.78; O -0.88 -0.02 2.47; O -1.25 2.34 -0.27; O 0.56 1.13 -2.61; O 2.47 -1.03 -1.40; In -1.32 -2.21 -1.75; In -1.78 1.86 1.91; O -3.03 0.41 1.06; O 1.11 -2.91 1.09; In -1.46 1.42 -2.83", "imaginary_wavenumber_cm⁻¹": 102}, "end": {"trapped_electrons": {"in_a_bond_whose_level_is_mixed_with_r²SCAN's_highest_valence_state,_or_lies_under_it": "In with 3 O (and gains 0.65 e), Ga with 3 O (and gains 0.52 e)", "closest_of_those_metals": "In–Ga at 2.61 Å, against 3.27 in the perfect film"}, "metals_about_the_emptied_site": "InGaZn"}, "end_over_the_start_eV": {"r²SCAN": -0.39, "HSE06": -0.56, "DD-PBE0": -0.59, "HISS": -0.9, "HSE06, relaxed": -0.59}, "barrier_eV": {"r²SCAN": 2.16, "HSE06": 2.22, "DD-PBE0": 2.25, "HISS": 2.38, "HSE06, relaxed": 2.22}, "barrier's_range_across_methods": {"eV": 0.21, "percent_of_their_mean": 10}, "zero-point_change_eV": -0.01, "rates": {"100 °C": {"prefactor_THz": 97.0, "log10_of_the_rate_per_second": {"HSE06": -15.9, "DD-PBE0": -16.4, "HISS": -18.1}, "range_in_decades": 2.2}, "250 °C": {"prefactor_THz": 100.0, "log10_of_the_rate_per_second": {"HSE06": -7.3, "DD-PBE0": -7.7, "HISS": -8.9}, "range_in_decades": 1.6}, "400 °C": {"prefactor_THz": 110.0, "log10_of_the_rate_per_second": {"HSE06": -2.6, "DD-PBE0": -2.8, "HISS": -3.8}, "range_in_decades": 1.2}}, "notes": ["At the saddle, in r²SCAN and relaxed HSE06, the highest filled level lies over the conduction edge or within 0.3 eV of it, so in a larger cell the band may take its electrons."]}]}], "note_on_the_runs": "A run of rough relaxations has up to four, with the time of all and the steps of the longest.", "run_times": ["rough r²SCAN relaxations of a search, in our DFT code, 13 runs (173 atoms): 56 to 526 s each on 8 vCPUs (AMD EPYC).", "rough r²SCAN bands, with their saddles and descents, in our DFT code, 97 runs (173 atoms): 103 to 1,906 s each on 8 vCPUs (AMD EPYC, Intel Xeon).", "r²SCAN saddle search and single point, in our DFT code, 5 runs (173 atoms): 358 to 403 s each on 8 vCPUs (AMD EPYC).", "single points in HSE06, DD-PBE0, HISS, with the search for lower states, in our DFT code, 8 runs (173 atoms): 39 to 103 s each on one H200.", "HSE06 saddle search and single point, in our DFT code, 4 runs (173 atoms): 39 to 49 s each on one H200.", "r²SCAN relaxation and single point, in our DFT code, 4 runs (173 atoms): 335 to 397 s each on 8 vCPUs (AMD EPYC).", "HSE06 relaxation and single point, in our DFT code, 4 runs (173 atoms): 24 to 31 s each on one H200.", "the whole cell's rough r²SCAN force constants, by finite differences, in our DFT code, 6 runs (173 atoms): 184 to 225 s each on one H200.", "the whole cell's rough r²SCAN force constants, by finite differences, in our DFT code, 3 runs (173 atoms): 190 to 227 s each on one H100.", "single points in r²SCAN, HSE06, DD-PBE0, HISS, with the search for lower states, in our DFT code, 5 runs (173 atoms): 41 to 42 s each on one H100."]}